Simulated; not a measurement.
{"material": "F-43m ZnTe(110) on P2₁/m PbTi₃O₇(100)", "family": "junctions of semiconductors and insulators", "design": {"substrate": "PbTi3O7", "film": "ZnTe", "fit": 1}, "method": "One abrupt interface between two stoichiometric slabs in vacuum, at 0 K, with the film strained to the substrate. Indices are on the axes of each space group's standard setting. Each crystal was relaxed beforehand in r²SCAN+rVV10 in VASP. The learned potential PET-MAD ranked its faces and endings, and with D3 chose the arrangement, and but for magnetic metals and some other magnets set the film's thinning and inner displacements and each slab's far face, which DFT holds as they are. r²SCAN+rVV10 in our DFT code (PAW, 480 eV, dipole correction) relaxed up to 6 Å on each side of the interface, and the same atoms of each slab alone, for up to three pairs of endings. The values are those of the pair with the highest work of separation less the cost of its two cuts, which is the potential's less what the bare slabs gain in DFT. Band edges are those of the unstrained bulk crystals in HSE06, plus any spin–orbit shift from r²SCAN in VASP, lined up by the atoms' potentials in each slab's middle, and followed to the interface along any field there.", "check_against_measurements": {"summary": "The valence offsets were compared with published measurements on 103 pairs, whatever face was measured, and the conduction offsets on 40, many of them derived from measured gaps. They were 0.91 and 0.93 eV off (root mean square). Half of the valence offsets were within 0.38 eV, but 19 missed by over 1 eV, and the worst by 3.9 eV. Sorted afterwards, those with a face that is said to be made neutral by a partly filled plane, or with a warning of a field, did no better than predicting no change, and those with a gap of over 6 eV were about 1.2 eV off. The work and the dipole are unchecked. About a fifth of the library was added after this comparison: most of its magnets, ordered alloys and semimetals, every crystal of over 24 atoms, and those with Pr, Nd or a noble gas.", "properties": {"valence offset": {"bar": "missed, with a mean error in a change of 0.92 eV, against a bar of 0.35 and 1.76 for predicting no change", "least_change_taken_as_resolved": "0.95 eV"}, "conduction offset": {"bar": "missed, with a mean error in a change of 0.70 eV, against a bar of 0.35 and 1.42 for predicting no change", "least_change_taken_as_resolved": "0.95 eV"}}}, "known_limit": "Our DFT code often warns that a k-mesh, which is shifted off Γ, lacks the crystal's symmetry. For 107 bulk crystals with that warning, the HSE06 gaps were within 0.1 eV of VASP's. Its effect on the slabs is untested.", "warnings": ["Nothing tests how far the two crystals would react in time, or whether this interface could be grown. Other faces, endings or oxygen contents can give very different values."], "caution": "Some of these results are doubtful; see the notes after them.", "substrate": {"formula": "PbTi3O7", "space_group": "P2_1/m", "lattice_lengths_A": [6.585, 3.808, 10.722], "face": "(100)", "cells_in_the_ending": 1, "outer_planes_before_relaxing": "PbO, O at 1.0 Å, TiO₂ at 1.6 Å, Ti at 2.0 Å (the cut goes through a plane of Pb₂O, and leaves it partly filled, with PbO)", "on_the_relaxed_bare_face": "each element's outermost atom lies at a depth of 0.0 Å for Pb, 0.4 Å for O and 1.8 Å for Ti", "hse06_gap_eV": 3.29, "r2scan_rvv10_gap_without_spin_orbit_coupling_eV": 2.32, "spin_orbit_coupling_included": true, "bare_ionisation_energy_eV": 5.73, "bare_electron_affinity_eV": 2.44}, "film": {"formula": "ZnTe", "space_group": "F-43m", "lattice_lengths_A": [6.085, 6.085, 6.085], "face": "(110)", "cells_in_the_ending": 1, "outer_planes_before_relaxing": "ZnTe, ZnTe at 2.2 Å", "on_the_relaxed_bare_face": "each element's outermost atom lies at a depth of 0.0 Å for Te and 0.7 Å for Zn", "note": "The lattice lengths are the unstrained crystal's, and the bare levels the strained film's.", "hse06_gap_eV": 2.03, "r2scan_rvv10_gap_without_spin_orbit_coupling_eV": 1.83, "spin_orbit_coupling_included": true, "bare_ionisation_energy_eV": 5.38, "bare_electron_affinity_eV": 3.35}, "fit": "3 cells of ZnTe(110) on 2 of PbTi₃O₇(100), with [1-1-2] along [010], in 81.7 Å² and 186 atoms; the film is strained by +2.2% and +1.7% in the plane and −1.2% along its normal", "values": {"valence_offset_eV": 1.14, "conduction_offset_eV": -0.11, "work_of_separation_J_per_m2": 0.27, "shortest_distance_across_A": 1.99, "interface_dipole_eV": 0.79, "alignment": "between types I and II, as the two conduction edges are nearly level"}, "standard_errors": {}, "definitions": {"valence_offset_eV": "The film's valence edge less the substrate's.", "conduction_offset_eV": "The film's conduction edge less the substrate's.", "work_of_separation_J_per_m2": "The energy to part the interface into two relaxed slabs, with the film still strained.", "shortest_distance_across_A": "The shortest distance between an atom of the substrate and one of the film.", "interface_dipole_eV": "How far joining raises the film's levels against the substrate's, from where a common vacuum level puts them."}, "search": ["the learned potential PET-MAD, with D3's dispersion, relaxed 32 placings, and has a work of separation of 0.30 J/m² for this one", "PbTi₃O₇ ends, before relaxing and in one cell of its face, in PbO, O at 1.0 Å, TiO₂ at 1.6 Å, Ti at 2.0 Å (the cut goes through a plane of Pb₂O, and leaves it partly filled, with PbO)", "ZnTe ends, before relaxing and in one cell of its face, in ZnTe, ZnTe at 2.2 Å"], "other_endings": [], "bonding": "shortest distance across 1.99 Å (Zn–O, the film's atom first); contacts within 1.17 times their covalent radii and 0.7 Å of both atoms' shortest: Zn–O 1.2 per nm² at 1.99 Å, Te–Pb 2.4 per nm² at 3.09–3.29 Å", "structure": {"cell_A": [[7.616, 0.0, 0.0], [0.0, 10.722, 0.0], [0.0, 0.0, 51.84]], "symbols": "Pb O O O Ti O Ti O O Ti O O Ti O O Ti O Ti O O O Pb Pb O O O Ti O Ti O O Ti O O Ti O O Ti O Ti O O O Pb Pb O O O Ti O Ti O O Ti O O Ti O O Ti O Ti O O O Pb Pb O O O Ti O Ti O O Ti O O Ti O O Ti O Ti O O O Pb Pb O O O Ti O Ti O O Ti O O Ti O O Ti O Ti O O O Pb Pb O O O Ti O Ti O O Ti O O Ti O O Ti O Ti O O O Pb Zn Te Zn Te Zn Te Zn Te Zn Te Zn Te Zn Te Zn Te Zn Te Zn Te Zn Te Zn Te Zn Te Zn Te Zn Te Zn Te Zn Te Zn Te Zn Te Zn Te Zn Te Zn Te Zn Te Zn Te Zn Te Zn Te Zn Te", "substrate_atoms": 132, "positions_from_the_learned_potential_A": [[2.68, 4.62, 6.57], [1.06, 6.36, 6.91], [0.9, 3.63, 7.57], [2.85, 0.63, 8.13], [2.87, 9.65, 8.37], [0.97, 9.14, 8.01], [0.98, 7.16, 8.46], [2.88, 7.55, 8.83], [0.95, 5.49, 9.45], [0.92, 3.53, 9.39], [2.83, 3.2, 9.54], [0.94, 1.58, 9.89], [2.84, 1.29, 10.03], [2.86, 9.93, 10.21], [0.96, 7.81, 10.76], [2.87, 8.14, 11.08], [2.86, 6.2, 11.41], [0.96, 5.78, 11.39], [0.94, 3.97, 11.42], [2.85, 1.45, 11.89], [2.86, 8.66, 12.75], [0.95, 0.26, 12.99], [2.86, 3.49, 13.09], [0.95, 5.81, 13.33], [0.95, 2.31, 14.12], [2.86, 10.49, 14.67], [2.86, 8.67, 14.69], [0.95, 8.26, 14.71], [0.95, 6.25, 15.04], [2.86, 6.67, 15.36], [0.95, 4.53, 15.87], [0.95, 2.54, 15.96], [2.86, 2.22, 16.13], [0.95, 0.59, 16.47], [2.86, 0.27, 16.63], [2.86, 9.01, 16.73], [0.95, 6.86, 17.23], [2.86, 7.28, 17.56], [2.86, 5.27, 17.89], [0.95, 4.86, 17.91], [0.95, 3.04, 17.93], [2.86, 0.5, 18.47], [2.86, 7.72, 19.27], [0.95, 10.04, 19.51], [2.86, 2.55, 19.6], [0.95, 4.88, 19.85], [0.96, 1.36, 20.72], [2.82, 9.55, 21.19], [2.85, 7.77, 21.22], [0.96, 7.33, 21.19], [0.96, 5.39, 21.51], [2.85, 5.72, 21.85], [0.94, 3.63, 22.41], [0.96, 1.52, 22.58], [2.86, 1.26, 22.71], [0.96, 10.35, 23.13], [2.9, 10.04, 23.24], [2.83, 8.03, 23.22], [0.96, 6.02, 23.89], [2.89, 6.35, 24.18], [2.87, 4.38, 24.56], [0.94, 3.89, 24.24], [0.95, 2.19, 24.48], [3.06, 10.0, 25.0], [3.04, 6.97, 25.84], [0.82, 8.71, 25.35], [6.48, 4.62, 6.57], [4.87, 6.36, 6.91], [4.71, 3.63, 7.57], [6.66, 0.63, 8.13], [6.68, 9.65, 8.37], [4.77, 9.14, 8.01], [4.79, 7.16, 8.46], [6.69, 7.55, 8.83], [4.76, 5.49, 9.45], [4.73, 3.53, 9.39], [6.64, 3.2, 9.54], [4.74, 1.58, 9.89], [6.65, 1.29, 10.03], [6.67, 9.93, 10.21], [4.77, 7.81, 10.76], [6.67, 8.14, 11.08], [6.67, 6.2, 11.41], [4.77, 5.78, 11.39], [4.75, 3.97, 11.42], [6.65, 1.45, 11.89], [6.66, 8.66, 12.75], [4.76, 0.26, 12.99], [6.66, 3.49, 13.09], [4.76, 5.81, 13.33], [4.76, 2.31, 14.12], [6.66, 10.49, 14.67], [6.66, 8.67, 14.69], [4.76, 8.26, 14.71], [4.76, 6.25, 15.04], [6.66, 6.67, 15.36], [4.76, 4.53, 15.87], [4.76, 2.54, 15.96], [6.66, 2.22, 16.13], [4.76, 0.59, 16.47], [6.66, 0.27, 16.63], [6.66, 9.01, 16.73], [4.76, 6.86, 17.23], [6.66, 7.28, 17.56], [6.66, 5.27, 17.89], [4.76, 4.86, 17.91], [4.76, 3.04, 17.93], [6.66, 0.5, 18.47], [6.66, 7.72, 19.27], [4.76, 10.04, 19.51], [6.66, 2.55, 19.6], [4.76, 4.88, 19.85], [4.75, 1.38, 20.66], [6.69, 9.57, 21.15], [6.67, 7.76, 21.21], [4.76, 7.35, 21.21], [4.75, 5.4, 21.52], [6.67, 5.73, 21.84], [4.76, 3.6, 22.36], [4.75, 1.55, 22.51], [6.66, 1.26, 22.67], [4.76, 10.35, 22.89], [6.62, 10.05, 23.14], [6.73, 8.06, 23.14], [4.74, 5.94, 23.69], [6.6, 6.34, 24.1], [6.64, 4.38, 24.6], [4.76, 3.86, 24.22], [4.77, 2.16, 24.44], [6.5, 9.99, 24.95], [6.44, 7.13, 25.61], [4.82, 9.05, 26.15], [5.31, 3.19, 44.56], [3.07, 4.28, 45.27], [1.89, 3.47, 43.06], [7.0, 4.38, 42.98], [3.15, 7.03, 40.85], [3.17, 4.37, 40.89], [1.89, 3.47, 38.75], [6.99, 4.38, 38.75], [5.7, 3.47, 36.63], [3.18, 4.38, 36.63], [1.89, 3.47, 34.5], [6.99, 4.38, 34.5], [5.69, 3.44, 32.4], [3.19, 4.41, 32.39], [1.93, 3.53, 30.24], [7.0, 4.4, 30.29], [5.3, 3.31, 28.68], [3.0, 4.11, 27.93], [0.23, 10.34, 44.56], [5.6, 0.71, 45.27], [4.43, 10.62, 43.06], [1.92, 0.8, 42.98], [5.69, 3.46, 40.85], [5.71, 0.79, 40.89], [4.43, 10.62, 38.75], [1.91, 0.8, 38.75], [0.62, 10.62, 36.63], [5.72, 0.8, 36.63], [4.43, 10.62, 34.5], [1.91, 0.8, 34.5], [0.61, 10.6, 32.42], [5.72, 0.76, 32.37], [4.49, 10.53, 30.19], [2.03, 0.87, 30.39], [0.34, 10.51, 28.83], [5.74, 0.83, 28.08], [2.77, 6.77, 44.56], [0.53, 7.86, 45.27], [6.97, 7.04, 43.06], [4.46, 7.95, 42.98], [0.61, 10.61, 40.85], [0.63, 7.94, 40.89], [6.96, 7.04, 38.75], [4.45, 7.95, 38.75], [3.16, 7.04, 36.63], [0.64, 7.95, 36.63], [6.96, 7.04, 34.5], [4.45, 7.95, 34.5], [3.17, 7.08, 32.31], [0.63, 7.94, 32.4], [6.81, 7.04, 30.36], [4.34, 7.86, 30.04], [2.89, 6.7, 27.81], [0.62, 8.0, 28.37]], "relaxed_positions_A": [[2.68, 4.62, 6.57], [1.06, 6.36, 6.91], [0.9, 3.63, 7.57], [2.85, 0.63, 8.13], [2.87, 9.65, 8.37], [0.97, 9.14, 8.01], [0.98, 7.16, 8.46], [2.88, 7.55, 8.83], [0.95, 5.49, 9.45], [0.92, 3.53, 9.39], [2.83, 3.2, 9.54], [0.94, 1.58, 9.89], [2.84, 1.29, 10.03], [2.86, 9.93, 10.21], [0.96, 7.81, 10.76], [2.87, 8.14, 11.08], [2.86, 6.2, 11.41], [0.96, 5.78, 11.39], [0.94, 3.97, 11.42], [2.85, 1.45, 11.89], [2.86, 8.66, 12.75], [0.95, 0.26, 12.99], [2.86, 3.49, 13.09], [0.95, 5.81, 13.33], [0.95, 2.31, 14.12], [2.86, 10.49, 14.67], [2.86, 8.67, 14.69], [0.95, 8.26, 14.71], [0.95, 6.25, 15.04], [2.86, 6.67, 15.36], [0.95, 4.53, 15.87], [0.95, 2.54, 15.96], [2.86, 2.22, 16.13], [0.95, 0.59, 16.47], [2.86, 0.27, 16.63], [2.86, 9.01, 16.73], [0.95, 6.86, 17.23], [2.86, 7.28, 17.56], [2.86, 5.27, 17.89], [0.95, 4.86, 17.91], [0.95, 3.04, 17.93], [2.86, 0.5, 18.47], [2.86, 7.72, 19.27], [0.95, 10.04, 19.51], [2.86, 2.55, 19.6], [0.95, 4.88, 19.85], [0.96, 1.36, 20.72], [2.82, 9.55, 21.19], [2.85, 7.76, 21.23], [0.95, 7.31, 21.2], [0.96, 5.39, 21.52], [2.85, 5.71, 21.85], [0.94, 3.61, 22.41], [0.96, 1.52, 22.58], [2.86, 1.25, 22.7], [0.95, 10.35, 23.13], [2.9, 10.03, 23.24], [2.83, 8.02, 23.21], [0.96, 6.0, 23.87], [2.89, 6.34, 24.18], [2.86, 4.38, 24.54], [0.94, 3.88, 24.24], [0.94, 2.18, 24.49], [3.08, 9.99, 25.0], [3.02, 6.97, 25.84], [0.79, 8.7, 25.38], [6.48, 4.62, 6.57], [4.87, 6.36, 6.91], [4.71, 3.63, 7.57], [6.66, 0.63, 8.13], [6.68, 9.65, 8.37], [4.77, 9.14, 8.01], [4.79, 7.16, 8.46], [6.69, 7.55, 8.83], [4.76, 5.49, 9.45], [4.73, 3.53, 9.39], [6.64, 3.2, 9.54], [4.74, 1.58, 9.89], [6.65, 1.29, 10.03], [6.67, 9.93, 10.21], [4.77, 7.81, 10.76], [6.67, 8.14, 11.08], [6.67, 6.2, 11.41], [4.77, 5.78, 11.39], [4.75, 3.97, 11.42], [6.65, 1.45, 11.89], [6.66, 8.66, 12.75], [4.76, 0.26, 12.99], [6.66, 3.49, 13.09], [4.76, 5.81, 13.33], [4.76, 2.31, 14.12], [6.66, 10.49, 14.67], [6.66, 8.67, 14.69], [4.76, 8.26, 14.71], [4.76, 6.25, 15.04], [6.66, 6.67, 15.36], [4.76, 4.53, 15.87], [4.76, 2.54, 15.96], [6.66, 2.22, 16.13], [4.76, 0.59, 16.47], [6.66, 0.27, 16.63], [6.66, 9.01, 16.73], [4.76, 6.86, 17.23], [6.66, 7.28, 17.56], [6.66, 5.27, 17.89], [4.76, 4.86, 17.91], [4.76, 3.04, 17.93], [6.66, 0.5, 18.47], [6.66, 7.72, 19.27], [4.76, 10.04, 19.51], [6.66, 2.55, 19.6], [4.76, 4.88, 19.85], [4.75, 1.39, 20.66], [6.69, 9.56, 21.16], [6.67, 7.75, 21.21], [4.76, 7.33, 21.22], [4.75, 5.39, 21.53], [6.67, 5.72, 21.85], [4.76, 3.59, 22.37], [4.75, 1.54, 22.51], [6.66, 1.25, 22.67], [4.76, 10.35, 22.89], [6.61, 10.04, 23.14], [6.73, 8.05, 23.15], [4.74, 5.94, 23.7], [6.61, 6.34, 24.11], [6.64, 4.37, 24.59], [4.76, 3.85, 24.22], [4.76, 2.15, 24.44], [6.48, 9.97, 24.96], [6.46, 7.13, 25.62], [4.81, 9.06, 26.17], [5.31, 3.2, 44.57], [3.06, 4.29, 45.28], [1.89, 3.47, 43.07], [6.99, 4.38, 42.99], [3.15, 7.04, 40.87], [3.17, 4.37, 40.9], [1.89, 3.47, 38.77], [6.99, 4.38, 38.77], [5.69, 3.47, 36.64], [3.18, 4.38, 36.64], [1.89, 3.47, 34.51], [6.99, 4.38, 34.51], [5.69, 3.45, 32.41], [3.19, 4.42, 32.4], [1.95, 3.54, 30.25], [7.01, 4.41, 30.3], [5.32, 3.34, 28.69], [3.0, 4.11, 27.94], [0.23, 10.34, 44.57], [5.6, 0.71, 45.28], [4.43, 10.62, 43.07], [1.92, 0.81, 42.99], [5.69, 3.46, 40.87], [5.71, 0.8, 40.9], [4.42, 10.62, 38.77], [1.91, 0.81, 38.77], [0.62, 10.62, 36.64], [5.72, 0.81, 36.64], [4.42, 10.62, 34.51], [1.91, 0.81, 34.51], [0.62, 10.61, 32.42], [5.72, 0.77, 32.37], [4.51, 10.54, 30.19], [2.04, 0.88, 30.4], [0.35, 10.54, 28.84], [5.74, 0.85, 28.08], [2.77, 6.77, 44.57], [0.53, 7.86, 45.28], [6.97, 7.05, 43.07], [4.46, 7.95, 42.99], [0.61, 10.61, 40.87], [0.63, 7.94, 40.9], [6.96, 7.05, 38.77], [4.45, 7.95, 38.77], [3.16, 7.05, 36.64], [0.64, 7.95, 36.64], [6.96, 7.05, 34.51], [4.45, 7.95, 34.51], [3.18, 7.09, 32.32], [0.63, 7.95, 32.42], [6.81, 7.06, 30.38], [4.35, 7.87, 30.04], [2.89, 6.7, 27.8], [0.63, 8.02, 28.39]], "largest_force_eV_per_A": 0.029}, "notes_on_the_results": {"warnings": ["PbTi₃O₇'s bare levels, and so the dipole, are those of its partly filled plane, and may be far from a real surface's. So may the line-up, where the crystals hardly bond."]}, "run_times": ["structure search with the learned potential PET-MAD and D3 (186 atoms): 268 s on 16 vCPUs (Intel Xeon).", "r²SCAN+rVV10 potentials and edges of a bulk crystal in our DFT code, 2 runs (2 to 22 atoms): 4 to 18 s each on 16 vCPUs (AMD EPYC).", "HSE06 band edges of a bulk crystal in our DFT code (22 atoms): 10 s on 60 vCPUs (AMD EPYC).", "HSE06 band edges of a bulk crystal in our DFT code (2 atoms): 26 s on 16 vCPUs (Intel Xeon).", "r²SCAN+rVV10 relaxation of a slab in our DFT code, 3 runs (54 to 186 atoms): 35 to 489 s each on 16 vCPUs (AMD EPYC, Intel Xeon).", "r²SCAN+rVV10 single point of a slab in our DFT code, 3 runs (54 to 186 atoms): 39 to 889 s each on 16 vCPUs (AMD EPYC, Intel Xeon)."]}